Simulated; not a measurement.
{"material": "P-6m2 MoP(0001) on 6H SiC(0001)B", "family": "metals on semiconductors and insulators", "design": {"substrate": "SiC 6H", "film": "MoP", "fit": 1}, "method": "One abrupt interface between two stoichiometric slabs in vacuum, at 0 K, with the film strained to the substrate. Indices are on the axes of each space group's standard setting. Each crystal was relaxed beforehand in r²SCAN+rVV10 in VASP. The learned potential PET-MAD ranked its faces and endings, and with D3 chose the arrangement, and but for magnetic metals and some other magnets set the film's thinning and inner displacements and each slab's far face, which DFT holds as they are. r²SCAN+rVV10 in our DFT code (PAW, 480 eV, dipole correction) relaxed up to 6 Å on each side of the interface, and the same atoms of each slab alone, for up to three pairs of endings. The values are those of the pair with the highest work of separation less the cost of its two cuts, which is the potential's less what the bare slabs gain in DFT. Band edges are those of the unstrained bulk crystals in HSE06, plus any spin–orbit shift from r²SCAN in VASP, lined up by the atoms' potentials in each slab's middle, and followed to the interface along any field there.", "check_against_measurements": {"summary": "The barriers were compared with published measurements on 249 pairs, whatever face was measured and with a pair's two barriers related by its measured gap, and were 0.45 eV off for electrons and 0.53 for holes (root mean square), with the largest misses on wide gaps. Their differences between two substrates under one metal beat predicting none, though for electrons only narrowly without the gaps of over 5 eV, but those between two metals on one substrate didn't: they were 0.44 eV off against 0.38, though 70% of those measured at 0.2 eV or more had the right sign. The works were compared with those of 62 pairs, mostly from liquid drops on ceramics or glass and then raised by 28% (the median by which the solid metals' calculated surface energies exceed their liquids' measured surface tensions), and were 0.76 J/m² too high on average, most of all on nitrides, SiC and diamond, and their differences were worse than predicting none (1.04 against 0.54 J/m²). The dipole is unchecked. Where two metals' barriers were calculated to differ by 0.65 eV or more, the measured difference was typically a third of that, so a ranking of metals is the calculation's, and may not hold in real contacts. The 25 electron barriers that were calculated at 0.6 eV or less, with 1.5 eV or more for holes, were 0.5 eV too low on average. About a fifth of the library was added after this comparison: most of its magnets, ordered alloys and semimetals, every crystal of over 24 atoms, and those with Pr, Nd or a noble gas. Eleven electron barriers with those metals, seven of them Cr's, were then 0.77 eV off, or 0.43 without Cr on BN, which was 2.2 eV too low. Three more were stopped unfinished.", "properties": {"electron barrier": {"bar": "missed, with an error in a change of substrate of 0.63 eV, against a bar of 0.40 and 1.31 for predicting no change", "least_change_taken_as_resolved": "0.65 eV"}, "hole barrier": {"bar": "missed, with an error in a change of substrate of 0.80 eV, against a bar of 0.40 and 1.71 for predicting no change", "least_change_taken_as_resolved": "0.8 eV"}}, "failed": {"a barrier's change between two metals on one substrate": "an error of 0.44 eV, against a bar of 0.40 and 0.38 for predicting no change", "work of separation": "an error in a change of 1.04 J/m², against a bar of 0.45 and 0.54 for predicting no change"}}, "known_limit": "Against measurements of liquid metals on crystals with a gap, this method's works of separation did worse than predicting no change. They are those of ideal, clean faces, and can be many times the measured ones, above all on diamond, SiC and nitrides.", "warnings": ["Nothing tests how far the two crystals would react in time, or whether this interface could be grown. Other faces, endings or oxygen contents can give very different values."], "caution": "Some of these results are doubtful; see the notes after them.", "substrate": {"formula": "SiC", "space_group": "P6_3mc (6H)", "lattice_lengths_A": [3.074, 3.074, 15.086], "face": "(0001)B", "cells_in_the_ending": 4, "outer_planes_before_relaxing": "C₃, Si₄ at 0.6 Å, C₄ at 2.5 Å", "on_the_relaxed_bare_face": "each element's outermost atom lies at a depth of 0.0 Å for C and 0.5 Å for Si", "hse06_gap_eV": 2.91, "r2scan_rvv10_gap_without_spin_orbit_coupling_eV": 2.36, "spin_orbit_coupling_included": false, "bare_ionisation_energy_eV": 7.38, "bare_electron_affinity_eV": 4.46}, "film": {"formula": "MoP", "space_group": "P-6m2", "lattice_lengths_A": [3.229, 3.229, 3.18], "face": "(0001)", "cells_in_the_ending": 1, "outer_planes_before_relaxing": "Mo, P at 1.6 Å", "on_the_relaxed_bare_face": "each element's outermost atom lies at a depth of 0.0 Å for Mo and 1.5 Å for P", "note": "The lattice lengths are the unstrained crystal's, and the bare levels the strained film's.", "bare_work_function_eV": 4.29}, "fit": "4 cells of MoP(0001) on 4 of SiC(0001)B, with [2-1-10] along [11-20], in 32.7 Å² and 104 atoms; the film is strained by −4.8% and −4.8% in the plane and +2.9% along its normal", "values": {"electron_barrier_eV": 0.62, "hole_barrier_eV": 2.29, "work_of_separation_J_per_m2": 5.17, "shortest_distance_across_A": 2.31, "interface_dipole_eV": -0.79}, "standard_errors": {}, "definitions": {"electron_barrier_eV": "The substrate's conduction edge less the Fermi level.", "hole_barrier_eV": "The Fermi level less the substrate's valence edge.", "work_of_separation_J_per_m2": "The energy to part the interface into two relaxed slabs, with the film still strained.", "shortest_distance_across_A": "The shortest distance between an atom of the substrate and one of the film.", "interface_dipole_eV": "How far joining raises the film's levels against the substrate's, from where a common vacuum level puts them."}, "search": ["the learned potential PET-MAD, with D3's dispersion, relaxed 96 placings of 6 pairs of endings, and has a work of separation of 5.37 J/m² for this one", "SiC(0001)B is made neutral by a partly filled outer plane, and ends, before relaxing and in 4 cells of its face, in C₃, Si₄ at 0.6 Å, C₄ at 2.5 Å", "MoP ends, before relaxing and in one cell of its face, in Mo, P at 1.6 Å"], "other_endings": ["in the same DFT with SiC ending in Si, C₄ at 1.9 Å, Si₄ at 2.5 Å, which ranks 0.65 J/m² behind: electron barrier 1.14 eV, hole barrier 1.77 eV, dipole +0.21 eV and work of separation 4.31 J/m², with a bare ionisation energy of 5.85 eV for SiC and Mo–C nearest across (its joined cell's furthest atom, of Si, moved 2.03 Å; less sure, for a field in a slab, states deep in a bare slab's gap, a rearranged joined cell and a rearranged bare slab)", "in the same DFT with SiC ending in Si, C₄ at 1.9 Å, Si₄ at 2.5 Å, which ranks 0.72 J/m² behind: electron barrier 1.10 eV, hole barrier 1.81 eV, dipole +0.33 eV and work of separation 4.27 J/m², with a bare ionisation energy of 5.78 eV for SiC and Mo–C nearest across (its joined cell's furthest atom, of Si, moved 2.02 Å; less sure, for a field in a slab, states deep in a bare slab's gap, a rearranged joined cell and a rearranged bare slab)"], "bonding": "shortest distance across 2.31 Å (Mo–C, the film's atom first); contacts within 1.17 times their covalent radii and 0.7 Å of both atoms' shortest: Mo–C 27.5 per nm² at 2.31–2.35 Å, Mo–Si 36.7 per nm² at 2.63–2.84 Å", "structure": {"cell_A": [[6.149, 0.0, 0.0], [-3.074, 5.325, 0.0], [0.0, 0.0, 48.0]], "symbols": "C Si Si Si Si C C C C Si Si Si Si C C C C Si Si Si Si C C C C Si Si Si Si C C C C Si Si Si Si C C C C Si Si Si Si C C C C Si Si Si Si C C C C Si Si Si Si C C C C Si Si Si Si C C C P Mo P Mo P Mo P Mo P Mo P Mo P Mo P Mo P Mo P Mo P Mo P Mo P Mo P Mo P Mo P Mo", "substrate_atoms": 72, "positions_from_the_learned_potential_A": [[-1.54, 4.44, 6.76], [4.61, 0.89, 7.4], [3.13, 3.59, 7.65], [1.54, 0.82, 7.65], [-0.06, 3.59, 7.65], [1.54, 4.45, 8.11], [3.09, 1.77, 8.1], [-1.54, 4.44, 8.46], [-0.01, 1.77, 8.11], [1.54, 4.44, 10.08], [3.08, 1.77, 10.08], [-1.54, 4.44, 10.24], [-0.01, 1.77, 10.08], [6.13, 0.01, 10.73], [4.61, 2.64, 10.73], [3.09, 0.01, 10.73], [1.54, 2.66, 10.68], [0.0, 0.0, 12.62], [-1.54, 2.66, 12.62], [3.07, -0.0, 12.62], [1.54, 2.66, 12.62], [1.54, 4.44, 13.25], [3.07, 1.77, 13.25], [-1.54, 4.44, 13.25], [-0.0, 1.77, 13.25], [1.54, 4.44, 15.14], [3.07, 1.77, 15.14], [-1.54, 4.44, 15.14], [-0.0, 1.77, 15.14], [4.61, 0.89, 15.76], [3.07, 3.55, 15.76], [1.54, 0.89, 15.76], [-0.0, 3.55, 15.76], [4.61, 0.89, 17.65], [3.07, 3.55, 17.65], [1.54, 0.89, 17.65], [-0.0, 3.55, 17.65], [0.0, 0.0, 18.27], [-1.54, 2.66, 18.27], [3.07, -0.0, 18.27], [1.54, 2.66, 18.27], [0.0, 0.0, 20.17], [-1.54, 2.66, 20.17], [3.07, -0.0, 20.17], [1.54, 2.66, 20.17], [4.61, 0.89, 20.8], [3.07, 3.55, 20.8], [1.54, 0.89, 20.8], [-0.0, 3.55, 20.8], [4.61, 0.89, 22.68], [3.07, 3.55, 22.68], [1.54, 0.89, 22.68], [-0.0, 3.55, 22.68], [1.54, 4.44, 23.31], [3.07, 1.77, 23.32], [-1.54, 4.44, 23.32], [0.0, 1.77, 23.32], [1.54, 4.44, 25.17], [3.07, 1.77, 25.18], [-1.54, 4.44, 25.18], [0.0, 1.77, 25.18], [3.06, 5.32, 25.82], [4.61, 2.66, 25.77], [0.02, 5.31, 25.82], [1.54, 2.68, 25.82], [3.0, 5.28, 27.72], [-1.54, 2.66, 27.6], [0.08, 5.28, 27.71], [1.54, 2.75, 27.71], [3.08, 1.78, 28.26], [-1.54, 4.43, 28.26], [-0.0, 1.78, 28.26], [0.0, 1.77, 41.24], [4.62, 0.88, 39.56], [0.0, 1.77, 37.95], [4.61, 0.88, 36.3], [0.0, 1.77, 34.67], [4.61, 0.88, 33.05], [-0.01, 1.78, 31.41], [4.61, 0.86, 29.76], [1.54, 4.43, 41.24], [0.0, 3.54, 39.56], [1.54, 4.43, 37.95], [0.0, 3.55, 36.3], [1.54, 4.43, 34.68], [0.01, 3.55, 33.05], [1.54, 4.44, 31.35], [0.03, 3.57, 29.76], [3.08, 1.77, 41.24], [1.54, 0.88, 39.56], [3.08, 1.77, 37.95], [1.54, 0.88, 36.3], [3.08, 1.77, 34.67], [1.54, 0.89, 33.06], [3.09, 1.78, 31.41], [1.54, 0.89, 29.86], [-1.53, 4.43, 41.24], [3.08, 3.54, 39.56], [-1.53, 4.43, 37.95], [3.08, 3.55, 36.3], [-1.53, 4.43, 34.67], [3.07, 3.55, 33.05], [-1.54, 4.42, 31.41], [3.04, 3.57, 29.76]], "relaxed_positions_A": [[-1.54, 4.44, 6.76], [4.61, 0.89, 7.4], [3.13, 3.59, 7.65], [1.54, 0.82, 7.65], [-0.06, 3.59, 7.65], [1.54, 4.45, 8.11], [3.09, 1.77, 8.1], [-1.54, 4.44, 8.46], [-0.01, 1.77, 8.11], [1.54, 4.44, 10.08], [3.08, 1.77, 10.08], [-1.54, 4.44, 10.24], [-0.01, 1.77, 10.08], [6.13, 0.01, 10.73], [4.61, 2.64, 10.73], [3.09, 0.01, 10.73], [1.54, 2.66, 10.68], [0.0, 0.0, 12.62], [-1.54, 2.66, 12.62], [3.07, 0.0, 12.62], [1.54, 2.66, 12.62], [1.54, 4.44, 13.25], [3.07, 1.77, 13.25], [-1.54, 4.44, 13.25], [0.0, 1.77, 13.25], [1.54, 4.44, 15.14], [3.07, 1.77, 15.14], [-1.54, 4.44, 15.14], [0.0, 1.77, 15.14], [4.61, 0.89, 15.76], [3.07, 3.55, 15.76], [1.54, 0.89, 15.76], [0.0, 3.55, 15.76], [4.61, 0.89, 17.65], [3.07, 3.55, 17.65], [1.54, 0.89, 17.65], [0.0, 3.55, 17.65], [0.0, 0.0, 18.27], [-1.54, 2.66, 18.27], [3.07, 0.0, 18.27], [1.54, 2.66, 18.27], [0.0, 0.0, 20.17], [-1.54, 2.66, 20.17], [3.07, 0.0, 20.17], [1.54, 2.66, 20.17], [4.61, 0.89, 20.8], [3.07, 3.55, 20.8], [1.54, 0.89, 20.8], [0.0, 3.55, 20.8], [4.61, 0.89, 22.68], [3.07, 3.55, 22.68], [1.54, 0.89, 22.68], [0.0, 3.55, 22.68], [1.54, 4.44, 23.29], [3.07, 1.77, 23.31], [-1.54, 4.44, 23.31], [0.0, 1.77, 23.31], [1.54, 4.44, 25.17], [3.07, 1.77, 25.2], [-1.54, 4.45, 25.2], [0.01, 1.77, 25.2], [3.06, 5.32, 25.82], [4.61, 2.66, 25.78], [0.01, 5.32, 25.82], [1.54, 2.68, 25.82], [2.95, 5.25, 27.73], [-1.54, 2.66, 27.63], [0.12, 5.25, 27.73], [1.54, 2.81, 27.73], [3.09, 1.78, 28.28], [-1.53, 4.42, 28.29], [-0.01, 1.78, 28.29], [-0.0, 1.78, 41.27], [4.61, 0.89, 39.59], [-0.0, 1.78, 37.99], [4.61, 0.89, 36.33], [-0.0, 1.78, 34.69], [4.61, 0.88, 33.06], [-0.0, 1.78, 31.4], [4.61, 0.86, 29.75], [1.54, 4.44, 41.27], [0.0, 3.55, 39.59], [1.54, 4.44, 37.99], [-0.0, 3.55, 36.33], [1.54, 4.44, 34.69], [0.0, 3.56, 33.06], [1.54, 4.44, 31.36], [0.03, 3.56, 29.75], [3.07, 1.78, 41.27], [1.54, 0.89, 39.59], [3.07, 1.78, 37.99], [1.54, 0.89, 36.33], [3.08, 1.78, 34.69], [1.54, 0.89, 33.06], [3.08, 1.78, 31.4], [1.53, 0.89, 29.81], [-1.54, 4.44, 41.27], [3.07, 3.55, 39.59], [-1.54, 4.44, 37.99], [3.07, 3.55, 36.33], [-1.54, 4.43, 34.69], [3.07, 3.55, 33.06], [-1.54, 4.43, 31.4], [3.04, 3.57, 29.75]], "largest_force_eV_per_A": 0.066}, "notes_on_the_results": {"warnings": ["The slab of SiC carries a field, by which its levels are put 0.33 eV higher at the interface than in its middle. The values are less sure for that.", "Alone, the slab of SiC has states deep in its gap, as a face that isn't fully reconstructed does. Its bare levels, the dipole and the work may therefore be far from a real surface's, and so may the line-up where the crystals hardly bond."]}, "run_times": ["structure search with the learned potential PET-MAD and D3 (104 atoms): 571 s on 16 vCPUs (AMD EPYC).", "r²SCAN+rVV10 potentials and edges of a bulk crystal in our DFT code (12 atoms): 10 s on 16 vCPUs (AMD EPYC).", "HSE06 band edges of a bulk crystal in our DFT code (12 atoms): 13 s on 16 vCPUs (Intel Xeon).", "r²SCAN+rVV10 relaxation of a slab in our DFT code, 7 runs (32 to 104 atoms): 64 to 523 s each on 16 vCPUs (AMD EPYC, Intel Xeon).", "r²SCAN+rVV10 single point of a slab in our DFT code, 7 runs (32 to 104 atoms): 36 to 223 s each on 16 vCPUs (AMD EPYC, Intel Xeon)."]}